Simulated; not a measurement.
{"series": "The size of Ir on a site of Ge in crystals with a gap, at the charge +1", "what_changes": "the host", "about": "These values are gathered from the members' own records, and the series may have further members that aren't given here. A pair of members is compared in the methods that have both. The methods disagree on it if two put it in opposite orders, each by more than any stated margin, and it's otherwise too close to tell if one is within that margin. Signs are counted likewise. A percentage is null where the mean size is within the margin. Agreement between methods doesn't show that they're right.", "quantities": [{"quantity": "the relaxation volume with the Fermi level tied to the conduction band's edge, in Å³", "methods_and_checks": ["Plane-wave PAW DFT, from supercells' stresses, with each method on its own lattice. Against measurements, and as a share of their mean size, HSE06 missed the volumes of 12 dopants in Si, Ge, GaAs and diamond by 20% on average, the pressure shifts of 16 levels in Si, Ge, GaAs and InP by 19%, and the traceless dipoles of 6 defects in Si and diamond by 26%, with every clear sign right. Most of those levels' shifts are largely the band's own. No other host was checked, and so no oxide or nitride."], "members": [{"member": "germanium", "note": "This volume may depend on the supercell."}, {"member": "rutile GeO2", "HSE06": 12.7, "DD-r²SCAN": 12.7, "r²SCAN": 12.9}]}]}